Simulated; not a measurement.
{"formula": "Ba3Ga2Se6", "space_group": "C2/c", "property": "band gap", "method": {"name": "HSE06, without phonons or spin–orbit coupling, but for the values that name the coupling", "program": "dft", "known_error": "In our tests on 150 semiconductors to which it gave 1 to 4 eV, HSE06 missed the measured gap by 0.3 eV on average, and was up to about 1 eV too narrow in ionic ones."}, "notes": ["In our tests on 16 gaps under 4 eV, HSE06 with the coupling was 0.2 eV narrower than measured on average, and it can be 1 eV narrower in an ionic crystal."], "values": {"band_gap_eV": 2.93, "gap_type": "direct", "valence_top_at": "Γ", "conduction_bottom_at": "Γ", "least_direct_gap_eV": 2.93, "band_gap_with_spin_orbit_eV": 2.88}, "structure": {"cell": {"a": 9.421, "b": 14.909, "c": 9.4, "beta": 91.62}, "sites": [["Ba", "4e", 0, 0.0368, 0.25], ["Ba", "8f", 0.0918, 0.3594, 0.0126], ["Ga", "8f", 0.1829, 0.1608, 0.5669], ["Se", "8f", 0.0659, 0.1397, 0.9557], ["Se", "8f", 0.178, 0.4559, 0.3309], ["Se", "8f", 0.2242, 0.3075, 0.6732]], "relaxed_in": "r²SCAN+rVV10", "starting_structure": "a guess, made by putting other elements into another crystal's structure, and relaxing or resizing it with learned potentials"}, "ground_state": {"method": "r²SCAN+rVV10", "program": "dft", "energy_above_hull_meV_per_atom": 10, "band_gap_eV": 2.38, "magnetic_order": "none"}, "notes_on_the_results": {"notes": ["The gap with spin–orbit coupling is HSE06's, less the 0.05 eV that the coupling takes from the gap in r²SCAN on this structure."]}, "run_times": {"this_property": ["HSE06 single point with band energies (22 atoms, 3×3×3 k-mesh, bands at 5 k-points): 44 s on 32 vCPUs (AMD EPYC).", "r²SCAN single point (22 atoms, 16 k-points): 22 s on 4 vCPUs (AMD EPYC).", "r²SCAN single point (22 atoms, 63 k-points): 16 s on 16 vCPUs (AMD EPYC).", "r²SCAN single point with band energies (22 atoms, 16 k-points, bands at 51 k-points): 25 s on 16 vCPUs (AMD EPYC).", "r²SCAN single point with band energies (22 atoms, 16 k-points, bands at 5 k-points): 21 s on 4 vCPUs (AMD EPYC).", "r²SCAN+SOC single point with band energies (22 atoms, 16 k-points, with a search for the band edges over many further k-points): 36 s on 16 vCPUs (AMD EPYC).", "Together these used 47 vCPU-minutes.", "Of these, the runs added for a study of the band edges with spin–orbit coupling (methods run: r²SCAN, r²SCAN+SOC) used 23 vCPU-minutes.", "A calculation may also rest on runs that weren't added for it."]}}